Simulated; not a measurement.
{"property": "binding of a point defect to a dislocation", "host": "Ag", "host_structure": "fcc", "dislocation": "1/2⟨110⟩ edge dislocation", "burgers_vector": "1/2⟨110⟩, 2.87 Å long", "line": "⟨112⟩", "glide_plane": "{111}", "defect": "interstitial Ag", "series": ["Interstitials at the 1/2⟨110⟩ edge dislocation in Ag, by defect", "Interstitial Ag at the dislocations of Ag, by dislocation", "Interstitial Ag at the 1/2⟨110⟩ edge dislocation in fcc elements, by host"], "definition": "The defect's energy in the perfect crystal less that at its best place found at the core, each over the same cell without it, so that a positive value means attraction. The defect is defined by the atoms added and removed, and may take any shape.", "cell": "A periodic cell of 744 atoms, 9.9 Å long along the line, has two straight dislocations of opposite sign. Each lies 25 Å from the nearest other, and the cell was strained to cancel its mean normal stresses across the line, which leaves shear stresses of up to 0.5 GPa. Like dislocations repeat every 45 Å on a glide plane, which makes a split or spread core narrower than a lone one. One dislocation takes the defect.", "method": "Plane-wave PAW DFT in our DFT code, at 0 K, with no vibrations or spin–orbit coupling. Every run has a cutoff of 330 eV (the middle of its fade, and below the program's default for many elements), with our DFT code's larger frozen core for Ag, and Gaussian smearing of 0.25 eV. PBEsol relaxed the structures, at its own lattice. The values in r²SCAN and RPBE are single points on those, scaled to each one's own volume. Each supercell's energy follows our DFT code's search for lower electronic states, magnetic ones included. The reference is a perfect supercell of 288 atoms with the same length along the line. Forces are under 0.02 eV/Å, with the atoms over 11 Å across the line from the defect held, on a 1×1×2 k-mesh that is shifted by a quarter step. Half-shifted meshes of 2×2×6 and 3×3×6 in the two cells, run from the same moments with no new search, change PBEsol's binding by +0.03 eV, which is added to each method's value. They also decide between places within 0.08 eV.", "search": "At the core the learned potential PET-MAD made 80 relaxations, from unlike hollows and other places and from random leaps. DFT relaxed 4 structures: the lowest of those. The perfect crystal was searched likewise, with 4 in DFT.", "known_errors": "This kind of calculation narrowly missed its check against measurements. r²SCAN gave 9 of 13 bindings within a factor of 1.5 (median error 18%), while H in Al, N in Fe, O in Ta and Ag in Al were 36 to 70% too weak. Differences between like cases had 13 of 16 signs right, but a median error of 53%, where 50% was allowed. That covers only the hosts Al, Fe, Ni, Cu, Ag, Ta and W. In a test with embedded-atom potentials, this cell bound a vacancy 16% more strongly in Al and 26% more strongly in Cu than a cell over twice as wide. In 5 DFT repeats, a line at least half as long again changed the binding by 0.015 eV (3%) on average. In 11 random cases, a search twice as wide and from another seed changed none by over 0.03 eV (3%). On nine bindings in Al, Cu, Mo and W, eight of them in smaller cells, r²SCAN in VASP differed by 0.012 eV (2%) on average, and by at most 0.035 eV (9%). On 27 in Al, Nb and Ta it differed by 0.029 eV (4%) on average, and most for Fe, whose moments differed too: by 0.12 eV (14%) in Ta, and by 0.23 eV in Nb, where our DFT code found no binding. In 58 tests of r²SCAN, PBEsol and RPBE on small cells, these settings gave forces within 0.5% of those at 600 eV with the default cores.", "doubts": ["Some of these results are doubtful; see the notes after them."], "binding_energy_eV": {"PBEsol": 1.89, "r²SCAN": 1.69, "RPBE": 1.42}, "agreement": "All find attraction. They span 0.47 eV, or 28% of their mean size.", "by_place": {"about": "PBEsol's binding at each unlike place that it relaxed, on the relaxations' mesh, plus the finer meshes' change of the best place's binding. So the other rows can be 0.1 eV off.", "columns": ["x from the core's middle (Å)", "y", "the clean site's volume (% over the crystal's)", "nearest atoms", "binding (eV)"], "rows": [[-4.1, 1.5, 3.4, "11 Ag at 1.22–3.19 Å from the defect's middle", 1.89], [-5.1, 1.5, 3.7, "a central Ag with 8 Ag at 2.53–2.85 Å", 1.86]]}, "structures_in_PBEsol": {"about": "Of the main states. Atoms are given in Å from the middle of the defect, with z along the line, and at the core y normal to {111}. The crystal's nearest neighbours are 2.87 Å apart. An interstitial's clean site is the six nearest atoms of the clean cell.", "clean_core": {"atoms_unlike_the_crystal's_by_common_neighbour_analysis_in_4.96_ang_of_line": {"hcp": 12, "other": 9}}, "at_the_core": {"ang_from_the_core's_middle": 4.3, "side": "away from the extra half-plane (stretched)", "clean_site's_Voronoi_volume_percent_over_the_crystal's": 3.4, "nearest_atoms": "11 Ag at 1.22–3.19 Å from the defect's middle", "host_atoms_that_moved_over_0.3_bonds": 3, "moment_added_to_the_cell_muB": 0.0, "atoms": ["Ag 0.11 0.00 1.22", "Ag -1.25 -0.02 -0.93", "Ag 1.15 0.00 -2.35", "Ag 1.15 2.36 0.41", "Ag 2.70 0.00 0.15", "Ag 0.04 -2.41 -1.37", "Ag -1.36 -2.38 1.10", "Ag 1.43 -2.41 1.10", "Ag -1.96 2.34 0.42", "Ag -0.45 2.33 -2.10", "Ag -2.49 0.05 2.00", "Ag 1.49 0.00 3.34", "Ag -0.44 2.26 2.89", "Ag -2.76 -2.33 -1.35", "Ag 2.76 -2.34 -1.45", "Ag -3.93 0.11 -0.46", "Ag 2.67 2.27 -1.99", "Ag -2.57 0.06 -3.16", "Ag 0.04 -2.40 3.55"]}, "in_the_perfect_crystal": {"nearest_atoms": "9 Ag at 1.16–3.20 Å from the defect's middle", "host_atoms_that_moved_over_0.3_bonds": 1, "moment_added_to_the_cell_muB": 0.0, "atoms": ["Ag -0.78 -0.71 0.48", "Ag 0.86 0.78 -0.53", "Ag 1.41 0.04 2.32", "Ag -1.33 0.03 -2.37", "Ag 1.42 -2.22 -0.79", "Ag -1.34 2.29 0.75", "Ag -3.15 0.12 -0.05", "Ag -1.56 0.15 2.76", "Ag -1.53 -2.62 -1.03", "Ag 0.18 -2.62 1.86", "Ag 3.23 -0.04 0.00", "Ag 1.64 -0.07 -2.81", "Ag 1.61 2.69 0.98", "Ag -0.10 2.69 -1.91", "Ag -2.80 -2.30 1.63", "Ag 0.05 -2.33 -3.32", "Ag 0.03 2.41 3.27", "Ag 2.88 2.37 -1.67", "Ag 2.95 -2.32 1.65", "Ag -2.87 2.39 -1.70"]}}, "notes_on_the_results": {"doubts": ["A self-interstitial's strain reaches much farther than those of the solutes on which the cells were tested. A dislocation with an edge component can absorb it as a step of climb, so the value is for one in each cell's length of line."]}, "run_times": ["PBEsol relaxation of the host alone in the dipole's cell, with a search for lower electronic states, in our DFT code (744 atoms): 207 s on one H200.", "a search of a defect's sites and shapes, with the learned potential PET-MAD, 2 runs (288 to 744 atoms): 430 to 636 s each on 16 vCPUs (AMD EPYC, Intel Xeon).", "PBEsol relaxation of the defect in the dipole's cell, with a search for lower electronic states, in our DFT code, 4 runs (745 atoms): 203 to 212 s each on one H100.", "PBEsol single point of the host alone in the dipole's cell, on a finer mesh, in our DFT code (744 atoms): 96 s on one H200.", "PBEsol single point of the defect in the dipole's cell, on a finer mesh, in our DFT code, 2 runs (745 atoms): 199 to 201 s each on one H100.", "r²SCAN single point of the defect in the dipole's cell, with a search for lower electronic states, in our DFT code (745 atoms): 305 s on one H100.", "r²SCAN single point of the host alone in the dipole's cell, with a search for lower electronic states, in our DFT code (744 atoms): 300 s on one H100.", "RPBE single point of the defect in the dipole's cell, with a search for lower electronic states, in our DFT code (745 atoms): 195 s on one H100.", "RPBE single point of the host alone in the dipole's cell, with a search for lower electronic states, in our DFT code (744 atoms): 197 s on one H200.", "PBEsol relaxation of the host alone in the perfect supercell, with a search for lower electronic states, in our DFT code (288 atoms): 394 s on 32 vCPUs (AMD EPYC).", "PBEsol relaxation of the defect in the perfect supercell, with a search for lower electronic states, in our DFT code, 4 runs (289 atoms): 29 to 33 s each on one H100.", "PBEsol single point of the host alone in the perfect supercell, on a finer mesh, in our DFT code (288 atoms): 27 s on one H200.", "PBEsol single point of the defect in the perfect supercell, on a finer mesh, in our DFT code (289 atoms): 31 s on one H100.", "r²SCAN single point of the defect in the perfect supercell, with a search for lower electronic states, in our DFT code (289 atoms): 42 s on one H100.", "r²SCAN single point of the host alone in the perfect supercell, with a search for lower electronic states, in our DFT code (288 atoms): 821 s on 32 vCPUs (AMD EPYC).", "RPBE single point of the defect in the perfect supercell, with a search for lower electronic states, in our DFT code (289 atoms): 27 s on one H100.", "RPBE single point of the host alone in the perfect supercell, with a search for lower electronic states, in our DFT code (288 atoms): 510 s on 32 vCPUs (AMD EPYC)."]}